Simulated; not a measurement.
{"series": "Competing phases: a (110) superlattice of perovskite SrTiO₃ and another oxide, with 1 and 3 planes of cations in turn, stress-free", "what_changes": "that oxide", "about": "These values are gathered from the members' own records, and the series may have further members that aren't given here. A pair of members is compared in the methods that have both. The methods disagree on it if two put it in opposite orders, each by more than any stated margin, and it's otherwise too close to tell if one is within that margin. Signs are counted likewise. A percentage is null where the mean size is within the margin. Agreement between methods doesn't show that they're right.", "quantities": [{"quantity": "its energy over the compounds into which it could split, in meV per formula unit", "methods_and_checks": ["DFT in VASP at 0 K, in small ordered cells, from structures that the learned potential PET-MAD proposed. Each functional has its own relaxations, but for HSE06, which is on the r²SCAN+rVV10 structures. For such cells it has no check against measurements."], "members": [{"member": "BaTiO₃", "r²SCAN+rVV10": 18.7, "PBEsol": 14.3, "LDA": 15.5, "HSE06": 18.8}, {"member": "CaTiO₃", "r²SCAN+rVV10": 48.9, "PBEsol": 42.1, "LDA": 54.8, "HSE06": 38.2}, {"member": "SrHfO₃", "r²SCAN+rVV10": 50.8, "PBEsol": 48.0, "LDA": 56.6, "HSE06": 44.7}, {"member": "SrZrO₃", "r²SCAN+rVV10": 58.9, "PBEsol": 52.1, "LDA": 62.6, "HSE06": 49.4}], "agreement": {"margin": 1.5, "all methods": {"on_each_member's_sign": {"agree": 4, "disagree": 0}, "on_each_pair's_order": {"agree": 6, "disagree": 0}}, "PBEsol against r²SCAN+rVV10": {"on_each_member's_sign": {"agree": 4, "disagree": 0}, "on_each_pair's_order": {"agree": 6, "disagree": 0}, "mean_difference": -5.2, "mean_absolute_difference_as_percent_of_the_mean_size": 11.7, "mean_absolute_difference_in_changes_between_members_as_percent_of_their_mean_size": 11.8}, "LDA against r²SCAN+rVV10": {"on_each_member's_sign": {"agree": 4, "disagree": 0}, "on_each_pair's_order": {"agree": 6, "disagree": 0}, "mean_difference": 3.05, "mean_absolute_difference_as_percent_of_the_mean_size": 10.5, "mean_absolute_difference_in_changes_between_members_as_percent_of_their_mean_size": 24.0}, "HSE06 against r²SCAN+rVV10": {"on_each_member's_sign": {"agree": 4, "disagree": 0}, "on_each_pair's_order": {"agree": 6, "disagree": 0}, "mean_difference": -6.55, "mean_absolute_difference_as_percent_of_the_mean_size": 14.9, "mean_absolute_difference_in_changes_between_members_as_percent_of_their_mean_size": 29.2}}}]}